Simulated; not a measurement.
{"series": "Adsorption of SF6 on monoclinic HfO₂(001)", "what_changes": "how the surface is ended", "about": "These values are gathered from the members' own records, and the series may have further members that aren't given here. A pair of members is compared in the methods that have both. The methods disagree on it if two put it in opposite orders, each by more than any stated margin, and it's otherwise too close to tell if one is within that margin. Signs are counted likewise. A percentage is null where the mean size is within the margin. Agreement between methods doesn't show that they're right.", "quantities": [{"quantity": "adsorption energy, in eV", "methods_and_checks": ["Plane-wave PAW DFT, with one adsorbate in a periodic slab's cell. A learned potential proposed the poses, r²SCAN+rVV10 relaxed the best, and the other functionals took its lowest structure, which they relaxed again on metals and left as it was elsewhere, so another form may be lower in them. Each value is for the lowest structure found in which the adsorbate stays whole, counted from the clean slab and the free adsorbate, and is negative for binding. A member that reacted in every start, or in effect in its lowest structure, is missing. Reactions weren't searched for and no barrier was calculated, so a member with no remark on a lower product may be only metastable too. Members can also differ in their cell, as each one's coverage shows, and unlike surfaces in their slab's thickness and in how fully they're ended."], "members": [{"member": "bare monoclinic HfO₂(001)", "note": "0.9 per nm²; F bonded to the surface's Hf at 2.46 Å; counted from a metastable form of the clean slab; its class is unchecked against measurements", "r²SCAN+rVV10": -0.45, "rev-vdW-DF2": -0.24, "RPBE-D3": -0.09, "HSE06-D3": -0.34, "ωB97M-V": -0.43}, {"member": "fluorinated monoclinic HfO₂(001), with 7.6 bridging F per nm²", "note": "0.9 per nm²; F bonded to the surface's Hf at 2.61 Å; counted from a metastable form of the clean slab; its class is unchecked against measurements", "r²SCAN+rVV10": -0.43, "rev-vdW-DF2": -0.25, "RPBE-D3": -0.17, "HSE06-D3": -0.35, "ωB97M-V": -0.41}, {"member": "aminated monoclinic HfO₂(001), with 3.8 bridging NH₂ and 3.8 bridging OH per nm²", "note": "0.9 per nm²; F partly bonded to the surface's Hf at 2.96 Å; counted from a metastable form of the clean slab; its class is unchecked against measurements", "r²SCAN+rVV10": -0.36, "rev-vdW-DF2": -0.22, "RPBE-D3": -0.24, "HSE06-D3": -0.33, "ωB97M-V": -0.35}, {"member": "hydroxylated monoclinic HfO₂(001), with 7.6 bridging OH per nm²", "note": "0.9 per nm²; F partly bonded to the surface's Hf at 2.93 Å; its class is unchecked against measurements", "r²SCAN+rVV10": -0.37, "rev-vdW-DF2": -0.23, "RPBE-D3": -0.24, "HSE06-D3": -0.32, "ωB97M-V": -0.36}], "agreement": {"margin": 0.05, "all methods": {"on_each_member's_sign": {"agree": 4, "disagree": 0}, "on_each_pair's_order": {"agree": 0, "disagree": 4, "too_close_to_tell": 2}}, "rev-vdW-DF2 against r²SCAN+rVV10": {"on_each_member's_sign": {"agree": 4, "disagree": 0}, "on_each_pair's_order": {"agree": 0, "disagree": 0, "too_close_to_tell": 6}, "mean_difference": 0.167, "mean_absolute_difference_as_percent_of_the_mean_size": 41.6, "mean_absolute_difference_in_changes_between_members_as_percent_of_their_mean_size": 75.8}, "RPBE-D3 against r²SCAN+rVV10": {"on_each_member's_sign": {"agree": 4, "disagree": 0}, "on_each_pair's_order": {"agree": 0, "disagree": 4, "too_close_to_tell": 2}, "mean_difference": 0.217, "mean_absolute_difference_as_percent_of_the_mean_size": 54.0, "mean_absolute_difference_in_changes_between_members_as_percent_of_their_mean_size": 257.6}, "HSE06-D3 against r²SCAN+rVV10": {"on_each_member's_sign": {"agree": 4, "disagree": 0}, "on_each_pair's_order": {"agree": 0, "disagree": 0, "too_close_to_tell": 6}, "mean_difference": 0.0675, "mean_absolute_difference_as_percent_of_the_mean_size": 16.8, "mean_absolute_difference_in_changes_between_members_as_percent_of_their_mean_size": 81.8}, "ωB97M-V against r²SCAN+rVV10": {"on_each_member's_sign": {"agree": 4, "disagree": 0}, "on_each_pair's_order": {"agree": 3, "disagree": 0, "too_close_to_tell": 3}, "mean_difference": 0.015, "mean_absolute_difference_as_percent_of_the_mean_size": 3.7, "mean_absolute_difference_in_changes_between_members_as_percent_of_their_mean_size": 12.1}}}]}